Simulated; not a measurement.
{"formula": "Ag2BrF2", "space_group": "Immm", "property": "plasma frequency and Fermi velocity", "method": {"name": "r²SCAN", "program": "The DFT code and BoltzTraP2 26.3.1", "known_error": "In our tests on 28 metals, its plasma frequencies missed the measured ones by 13% in the median and were mostly too high, most of all in the magnets Fe and FeSn, at 1.7 and 2.6 times the measured."}, "notes": ["BoltzTraP2 interpolated the bands from 903 irreducible k-points. The sums over the Fermi surface are at 300 K, without spin–orbit coupling. The plasma frequency is Drude's, unscreened. All electrons are taken to have one mean free path λ, which isn't calculated. Correlations that make electrons heavier are left out."], "caution": "The crystal's structure or ground state is in some doubt; see the notes after the results.", "structure": {"cell": {"a": 3.627, "b": 4.589, "c": 12.018}, "sites": [["Ag", "4i", 0, 0, 0.1599], ["Br", "2b", 0, 0.5, 0.5], ["F", "4j", 0.5, 0, 0.2735]], "relaxed_in": "r²SCAN", "starting_structure": "a guess, made by putting other elements into another crystal's structure, and relaxing or resizing it with learned potentials"}, "values": {"plasma_frequency_eV": 2.77, "rms_fermi_velocity_1e5_m_per_s": 3.48, "resistivity_times_mean_free_path_1e-16_ohm_m2": 24.7, "lowest_plasma_frequency_eV": 0.55, "highest_plasma_frequency_eV": 4.57, "resistivity_times_mean_free_path_along_best_axis_1e-16_ohm_m2": 9.58, "resistivity_times_mean_free_path_along_worst_axis_1e-16_ohm_m2": 245}, "ground_state": {"method": "r²SCAN", "program": "dft", "energy_above_hull_meV_per_atom": 4, "magnetic_order": "none"}, "notes_on_the_results": {"notes": ["The plasma frequency is 4.57 eV along a, 1.37 along c and 0.55 along b, with a root mean square of 2.77. On their own k-mesh, these sums have 0.49 states per eV and atom at the Fermi level.", "The resistivity times λ is 9.58 × 10⁻¹⁶ Ω m² along a, 76.4 along c and 245 along b, with a harmonic mean of 24.7.", "The remaining notes are on the crystal's structure and ground state.", "Learned potentials relaxed some other structures of this formula and put them higher, and DFT didn't calculate them, so one may still be lower.", "By the formula's charges, there are holes on its Ag or its anions, which r²SCAN may spread too far. So the real crystal may have moments or a gap, as most other salts with such holes do in our calculations."]}, "run_times": {"this_property": ["r²SCAN single point with band energies, 4 runs (5 atoms, 480 k-points): from 7 s (bands at 149 k-points) to 10 s (bands at 320 k-points) on 4 vCPUs (AMD EPYC), summing to 35 s.", "r²SCAN single point with band energies (5 atoms, 480 k-points, bands at 903 k-points): 5 s on 16 vCPUs (AMD EPYC).", "BoltzTraP2, band interpolation and Boltzmann transport, 3 runs (5 atoms, 2 bands): from 2 s (149 irreducible k-points) to 5 s (903 irreducible k-points) on 4 vCPUs (AMD EPYC), summing to 9 s.", "Together these used 4.3 vCPU-minutes."]}}